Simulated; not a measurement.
{"formula": "Mg2GaGe", "space_group": "Amm2", "property": "Bader charges", "method": {"name": "r²SCAN, with Bader's analysis of the density", "program": "our DFT code", "known_error": "In our tests on over 100 crystals, our DFT code's and VASP's mean charges of an element differed by 0.01 e in the median, and by about 0.3 e at most, in perchlorates, where our DFT code's match a calculation with all the electrons."}, "notes": ["A Bader charge is not an oxidation state: in a salt it's usually smaller, and in an alloy it also counts how the atoms share the space.", "Our own script averages the atoms' charges, and gives any maximum of the density on a bond between two like atoms of a non-metal or metalloid to those atoms.", "Electrons between the atoms, as in an electride, count as an atom's unless the density has a maximum there."], "values": {"mean_charges_e": {"Mg": 1.57, "Ga": -1.32, "Ge": -1.82}, "mean_basin_volumes_Å3": {"Mg": 7.0, "Ga": 30.8, "Ge": 34.1}}, "structure": {"cell": {"a": 3.981, "b": 4.135, "c": 9.574}, "sites": [["Mg", "2a", 0, 0, 0], ["Mg", "2b", 0.5, 0, 0.2707], ["Ga", "2a", 0, 0, 0.7183], ["Ge", "2b", 0.5, 0, 0.554]], "relaxed_in": "r²SCAN", "starting_structure": "a guess, made by putting other elements into a structure that a learned potential had relaxed, and scaling its cell"}, "ground_state": {"method": "r²SCAN", "program": "our DFT code", "energy_above_hull_meV_per_atom": 72, "magnetic_order": "none"}, "run_times": {"this_property": ["Our DFT code, r²SCAN single point with Bader charges (4 atoms, 2,646 k-points): 20 s on 4 vCPUs (AMD EPYC)."]}}